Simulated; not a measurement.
{"material": "I4/mmm Sr₄As₂O(001) on F-43m AlAs(110)", "family": "junctions of semiconductors and insulators", "design": {"substrate": "AlAs", "film": "Sr4As2O", "fit": 1}, "method": "One abrupt interface between two stoichiometric slabs in vacuum, at 0 K, with the film strained to the substrate. Indices are on the axes of each space group's standard setting. Each crystal was relaxed beforehand in r²SCAN+rVV10 in VASP. The learned potential PET-MAD ranked its faces and endings, and with D3 chose the arrangement, and but for magnetic metals and some other magnets set the film's thinning and inner displacements and each slab's far face, which DFT holds as they are. r²SCAN+rVV10 in our DFT code (PAW, 480 eV, dipole correction) relaxed up to 6 Å on each side of the interface, and the same atoms of each slab alone, for up to three pairs of endings. The values are those of the pair with the highest work of separation less the cost of its two cuts, which is the potential's less what the bare slabs gain in DFT. Band edges are those of the unstrained bulk crystals in HSE06, plus any spin–orbit shift from r²SCAN in VASP, lined up by the atoms' potentials in each slab's middle, and followed to the interface along any field there.", "check_against_measurements": {"summary": "The valence offsets were compared with published measurements on 103 pairs, whatever face was measured, and the conduction offsets on 40, many of them derived from measured gaps. They were 0.91 and 0.93 eV off (root mean square). Half of the valence offsets were within 0.38 eV, but 19 missed by over 1 eV, and the worst by 3.9 eV. Sorted afterwards, those with a face that is said to be made neutral by a partly filled plane, or with a warning of a field, did no better than predicting no change, and those with a gap of over 6 eV were about 1.2 eV off. The work and the dipole are unchecked. About a fifth of the library was added after this comparison: most of its magnets, ordered alloys and semimetals, every crystal of over 24 atoms, and those with Pr, Nd or a noble gas.", "properties": {"valence offset": {"bar": "missed, with a mean error in a change of 0.92 eV, against a bar of 0.35 and 1.76 for predicting no change", "least_change_taken_as_resolved": "0.95 eV"}, "conduction offset": {"bar": "missed, with a mean error in a change of 0.70 eV, against a bar of 0.35 and 1.42 for predicting no change", "least_change_taken_as_resolved": "0.95 eV"}}}, "known_limit": "Our DFT code often warns that a k-mesh, which is shifted off Γ, lacks the crystal's symmetry. For 107 bulk crystals with that warning, the HSE06 gaps were within 0.1 eV of VASP's. Its effect on the slabs is untested.", "warnings": ["Nothing tests how far the two crystals would react in time, or whether this interface could be grown. Other faces, endings or oxygen contents can give very different values."], "substrate": {"formula": "AlAs", "space_group": "F-43m", "lattice_lengths_A": [5.667, 5.667, 5.667], "face": "(110)", "cells_in_the_ending": 1, "outer_planes_before_relaxing": "AlAs, AlAs at 2.0 Å", "on_the_relaxed_bare_face": "each element's outermost atom lies at a depth of 0.0 Å for As and 0.7 Å for Al", "hse06_gap_eV": 1.98, "r2scan_rvv10_gap_without_spin_orbit_coupling_eV": 1.76, "spin_orbit_coupling_included": true, "bare_ionisation_energy_eV": 5.74, "bare_electron_affinity_eV": 3.76}, "film": {"formula": "Sr4As2O", "space_group": "I4/mmm", "lattice_lengths_A": [4.839, 4.839, 16.302], "face": "(001)", "cells_in_the_ending": 1, "outer_planes_before_relaxing": "Sr, As at 0.6 Å, Sr₂O at 2.8 Å", "on_the_relaxed_bare_face": "each element's outermost atom lies at a depth of 0.0 Å for Sr, 0.5 Å for As and 2.6 Å for O", "note": "The lattice lengths are the unstrained crystal's, and the bare levels the strained film's.", "hse06_gap_eV": 1.75, "r2scan_rvv10_gap_without_spin_orbit_coupling_eV": 1.52, "spin_orbit_coupling_included": true, "bare_ionisation_energy_eV": 3.71, "bare_electron_affinity_eV": 1.96}, "fit": "6 cells of Sr₄As₂O(001) on 6 of AlAs(110), with [010] along [1-1-1], in 136.3 Å² and 234 atoms; the film is strained by +1.4% and −4.4% in the plane and +0.9% along its normal", "values": {"valence_offset_eV": 1.0, "conduction_offset_eV": 0.77, "work_of_separation_J_per_m2": 0.53, "shortest_distance_across_A": 2.56, "interface_dipole_eV": -1.03, "alignment": "staggered (type II), with the lower conduction edge in AlAs and the higher valence edge in Sr₄As₂O"}, "standard_errors": {}, "definitions": {"valence_offset_eV": "The film's valence edge less the substrate's.", "conduction_offset_eV": "The film's conduction edge less the substrate's.", "work_of_separation_J_per_m2": "The energy to part the interface into two relaxed slabs, with the film still strained.", "shortest_distance_across_A": "The shortest distance between an atom of the substrate and one of the film.", "interface_dipole_eV": "How far joining raises the film's levels against the substrate's, from where a common vacuum level puts them."}, "search": ["the learned potential PET-MAD, with D3's dispersion, relaxed 32 placings, and has a work of separation of 0.58 J/m² for this one", "AlAs ends, before relaxing and in one cell of its face, in AlAs, AlAs at 2.0 Å", "Sr₄As₂O ends, before relaxing and in one cell of its face, in Sr, As at 0.6 Å, Sr₂O at 2.8 Å"], "other_endings": [], "bonding": "shortest distance across 2.56 Å (As–Al, the film's atom first); contacts within 1.17 times their covalent radii and 0.7 Å of both atoms' shortest: As–Al 1.5 per nm² at 2.56–2.59 Å, Sr–As 5.9 per nm² at 3.02–3.67 Å, Sr–Al 1.5 per nm² at 3.45–3.60 Å", "structure": {"cell_A": [[8.015, 5.667, 0.0], [-8.015, 11.334, 0.0], [0.0, 0.0, 56.0]], "symbols": "Al As Al As Al As Al As Al As Al As Al As Al As Al As Al As Al As Al As Al As Al As Al As Al As Al As Al As Al As Al As Al As Al As Al As Al As Al As Al As Al As Al As Al As Al As Al As Al As Al As Al As Al As Al As Al As Al As Al As Al As Al As Al As Al As Al As Al As Al As Al As Al As Al As Al As Al As Al As Al As Al As Sr As Sr Sr O As Sr Sr As Sr Sr O As Sr Sr As Sr Sr O As Sr Sr As Sr Sr O As Sr Sr As Sr Sr O As Sr Sr As Sr Sr O As Sr Sr As Sr Sr O As Sr Sr As Sr Sr O As Sr Sr As Sr Sr O As Sr Sr As Sr Sr O As Sr Sr As Sr Sr O As Sr Sr As Sr Sr O As Sr Sr As Sr Sr O As Sr Sr As Sr Sr O As Sr Sr As Sr Sr O As Sr Sr As Sr Sr O As Sr Sr As Sr Sr O As Sr Sr As Sr Sr O As Sr", "substrate_atoms": 108, "positions_from_the_learned_potential_A": [[4.0, 10.91, 8.15], [-2.01, 9.75, 7.47], [-2.0, 8.52, 9.6], [-4.01, 7.09, 9.71], [4.01, 11.32, 11.71], [-2.0, 9.89, 11.67], [-2.0, 8.5, 13.69], [-4.01, 7.08, 13.69], [-4.01, 5.67, 15.7], [-2.0, 9.92, 15.7], [-2.0, 8.5, 17.7], [-4.01, 7.08, 17.7], [4.0, 11.34, 19.73], [-1.99, 9.91, 19.69], [-2.02, 8.41, 21.62], [-4.01, 7.06, 21.81], [-3.88, 5.75, 23.96], [-1.99, 9.72, 23.66], [-4.01, 10.91, 8.15], [-2.01, 15.41, 7.47], [-2.0, 14.18, 9.6], [-4.01, 12.76, 9.71], [-4.01, 11.32, 11.71], [-2.0, 15.56, 11.67], [-2.0, 14.17, 13.69], [-4.01, 12.75, 13.69], [-4.01, 11.33, 15.7], [-2.0, 15.58, 15.7], [-2.0, 14.17, 17.7], [-4.01, 12.75, 17.7], [-4.0, 11.32, 19.64], [5.98, 4.26, 19.7], [-2.01, 14.17, 21.68], [-4.03, 12.79, 21.62], [-3.98, 10.88, 23.03], [-1.98, 15.36, 23.79], [-0.0, 16.57, 8.15], [2.0, 4.08, 7.47], [2.0, 2.85, 9.6], [-0.0, 1.43, 9.71], [0.0, 16.99, 11.71], [2.0, 4.22, 11.67], [2.0, 2.83, 13.69], [0.0, 1.42, 13.69], [0.0, 0.0, 15.7], [2.0, 4.25, 15.7], [2.0, 2.83, 17.7], [0.0, 1.42, 17.7], [7.99, 5.65, 19.65], [2.02, 4.27, 19.69], [1.97, 2.84, 21.66], [-0.05, 1.47, 21.61], [-0.05, 16.61, 23.09], [1.88, 3.97, 23.82], [-0.0, 5.24, 8.15], [2.0, 9.75, 7.47], [2.0, 8.52, 9.6], [-0.0, 7.09, 9.71], [0.0, 5.65, 11.71], [2.0, 9.89, 11.67], [2.0, 8.5, 13.69], [-0.0, 7.08, 13.69], [-0.0, 5.67, 15.7], [2.0, 9.92, 15.7], [2.0, 8.5, 17.7], [0.0, 7.08, 17.7], [-0.01, 5.65, 19.66], [2.02, 9.89, 19.73], [2.11, 8.58, 21.82], [0.07, 7.14, 21.64], [-0.03, 5.17, 22.99], [2.07, 9.97, 23.87], [-0.0, 10.91, 8.15], [-6.01, 9.75, 7.47], [-6.01, 8.52, 9.6], [-0.0, 12.76, 9.71], [0.0, 11.32, 11.71], [-6.01, 9.89, 11.67], [-6.01, 8.5, 13.69], [-0.0, 12.75, 13.69], [-0.0, 11.33, 15.7], [-6.01, 9.92, 15.7], [-6.01, 8.5, 17.7], [0.0, 12.75, 17.7], [0.03, 11.31, 19.66], [-6.02, 9.92, 19.68], [-5.95, 8.55, 21.69], [0.03, 12.8, 21.66], [0.02, 10.89, 23.11], [-6.01, 9.84, 23.82], [4.0, 5.24, 8.15], [-2.01, 4.08, 7.47], [-2.0, 2.85, 9.6], [4.01, 7.09, 9.71], [4.01, 5.65, 11.71], [-2.0, 4.22, 11.67], [6.01, 8.5, 13.69], [4.01, 7.08, 13.69], [4.01, 5.67, 15.7], [-2.0, 4.25, 15.7], [-2.0, 2.83, 17.7], [4.01, 7.08, 17.7], [4.0, 5.73, 19.8], [-2.02, 4.22, 19.75], [5.9, 8.5, 21.8], [3.98, 6.99, 22.02], [3.89, 5.33, 24.12], [-2.0, 4.17, 23.87], [1.24, 12.35, 48.53], [-3.43, 6.2, 47.98], [-4.77, 8.09, 45.8], [2.58, 10.46, 45.72], [1.24, 12.34, 45.94], [-3.43, 6.21, 43.46], [-0.09, 5.74, 42.85], [-3.43, 6.21, 40.34], [1.25, 12.35, 39.73], [2.58, 10.46, 37.48], [-4.77, 8.1, 37.48], [-3.43, 6.21, 37.48], [1.24, 12.35, 35.24], [-3.43, 6.21, 34.63], [1.24, 12.35, 32.11], [-3.43, 6.21, 31.5], [-4.79, 8.07, 29.3], [2.44, 10.42, 28.96], [1.27, 12.32, 29.63], [-3.71, 6.25, 26.58], [-0.08, 5.66, 26.39], [3.91, 8.57, 48.53], [-0.76, 2.42, 47.98], [-2.1, 4.32, 45.8], [5.25, 6.68, 45.72], [3.92, 8.57, 45.94], [-0.76, 2.43, 43.46], [2.58, 1.96, 42.85], [-0.76, 2.43, 40.34], [3.92, 8.57, 39.73], [5.25, 6.68, 37.48], [-2.1, 4.32, 37.48], [-0.76, 2.43, 37.48], [3.91, 8.57, 35.24], [-0.76, 2.43, 34.63], [3.92, 8.57, 32.11], [-0.76, 2.43, 31.5], [-2.18, 4.38, 29.18], [5.34, 6.79, 29.22], [3.9, 8.63, 29.44], [-0.65, 2.35, 27.1], [2.31, 1.64, 26.0], [6.59, 4.79, 48.53], [-6.1, 9.98, 47.98], [0.58, 0.54, 45.8], [-0.09, 14.23, 45.72], [6.59, 4.79, 45.94], [-6.1, 9.98, 43.46], [-2.76, 9.51, 42.85], [-6.1, 9.98, 40.34], [6.59, 4.79, 39.73], [-0.09, 14.23, 37.48], [0.58, 0.54, 37.48], [-6.1, 9.99, 37.48], [6.59, 4.79, 35.24], [-6.1, 9.99, 34.63], [6.59, 4.79, 32.11], [-6.1, 9.98, 31.5], [0.63, 0.49, 29.4], [-0.14, 14.16, 29.28], [6.57, 4.79, 29.37], [-6.13, 10.0, 27.26], [-2.72, 9.5, 26.56], [-2.77, 9.52, 48.53], [0.58, 9.03, 47.98], [-0.76, 10.93, 45.8], [-1.43, 7.62, 45.72], [-2.76, 9.51, 45.94], [0.58, 9.04, 43.46], [3.91, 8.57, 42.85], [0.58, 9.04, 40.34], [-2.76, 9.51, 39.73], [-1.43, 7.62, 37.48], [-0.76, 10.93, 37.48], [0.58, 9.04, 37.48], [-2.76, 9.51, 35.24], [0.57, 9.04, 34.63], [-2.76, 9.51, 32.11], [0.58, 9.04, 31.5], [-0.75, 10.96, 29.24], [-1.28, 7.69, 29.37], [-2.78, 9.46, 29.24], [0.47, 8.9, 27.11], [3.92, 8.58, 26.0], [-0.09, 5.74, 48.53], [3.25, 5.26, 47.98], [1.91, 7.15, 45.8], [1.24, 3.84, 45.72], [-0.09, 5.73, 45.94], [3.25, 5.26, 43.46], [6.59, 4.79, 42.85], [3.25, 5.26, 40.34], [-0.09, 5.73, 39.73], [1.24, 3.85, 37.48], [1.91, 7.15, 37.48], [3.25, 5.26, 37.48], [-0.09, 5.73, 35.24], [3.25, 5.26, 34.63], [-0.09, 5.73, 32.11], [3.25, 5.26, 31.5], [1.99, 7.11, 29.15], [1.14, 3.73, 29.26], [-0.1, 5.69, 28.95], [3.51, 5.54, 26.7], [6.71, 4.84, 26.58], [2.58, 1.96, 48.53], [-2.09, 12.81, 47.98], [4.58, 3.37, 45.8], [-4.1, 11.4, 45.72], [2.58, 1.95, 45.94], [-2.1, 12.82, 43.46], [1.24, 12.35, 42.85], [-2.1, 12.82, 40.34], [2.58, 1.96, 39.73], [-4.1, 11.4, 37.48], [4.58, 3.37, 37.48], [-2.09, 12.82, 37.48], [2.58, 1.96, 35.24], [-2.1, 12.82, 34.63], [2.58, 1.96, 32.11], [-2.09, 12.82, 31.5], [4.55, 3.39, 29.21], [-4.07, 11.45, 29.23], [2.6, 1.98, 29.61], [-2.13, 12.81, 27.05], [1.27, 12.94, 25.83]], "relaxed_positions_A": [[4.0, 10.91, 8.15], [-2.01, 9.75, 7.47], [-2.0, 8.52, 9.6], [-4.01, 7.09, 9.71], [4.01, 11.32, 11.71], [-2.0, 9.89, 11.67], [-2.0, 8.5, 13.69], [-4.01, 7.08, 13.69], [-4.01, 5.67, 15.7], [-2.0, 9.92, 15.7], [-2.0, 8.5, 17.7], [-4.01, 7.08, 17.7], [4.0, 11.34, 19.75], [-1.99, 9.91, 19.69], [-2.03, 8.4, 21.63], [-4.02, 7.04, 21.82], [-3.89, 5.75, 24.0], [-1.97, 9.72, 23.66], [-4.01, 10.91, 8.15], [-2.01, 15.41, 7.47], [-2.0, 14.18, 9.6], [-4.01, 12.76, 9.71], [-4.01, 11.32, 11.71], [-2.0, 15.56, 11.67], [-2.0, 14.17, 13.69], [-4.01, 12.75, 13.69], [-4.01, 11.33, 15.7], [-2.0, 15.58, 15.7], [-2.0, 14.17, 17.7], [-4.01, 12.75, 17.7], [-4.0, 11.32, 19.66], [5.98, 4.25, 19.7], [-2.0, 14.18, 21.71], [-4.02, 12.79, 21.64], [-3.99, 10.88, 23.09], [-1.97, 15.39, 23.8], [-0.0, 16.57, 8.15], [2.0, 4.08, 7.47], [2.0, 2.85, 9.6], [-0.0, 1.43, 9.71], [0.0, 16.99, 11.71], [2.0, 4.22, 11.67], [2.0, 2.83, 13.69], [0.0, 1.42, 13.69], [0.0, 0.0, 15.7], [2.0, 4.25, 15.7], [2.0, 2.83, 17.7], [0.0, 1.42, 17.7], [7.99, 5.65, 19.66], [2.02, 4.26, 19.69], [1.97, 2.84, 21.68], [-0.04, 1.45, 21.63], [-0.01, 16.61, 23.15], [1.88, 3.97, 23.83], [-0.0, 5.24, 8.15], [2.0, 9.75, 7.47], [2.0, 8.52, 9.6], [-0.0, 7.09, 9.71], [0.0, 5.65, 11.71], [2.0, 9.89, 11.67], [2.0, 8.5, 13.69], [0.0, 7.08, 13.69], [0.0, 5.67, 15.7], [2.0, 9.92, 15.7], [2.0, 8.5, 17.7], [0.0, 7.08, 17.7], [-0.0, 5.65, 19.67], [2.02, 9.88, 19.72], [2.12, 8.56, 21.82], [0.07, 7.12, 21.66], [-0.03, 5.14, 23.01], [2.08, 9.95, 23.87], [-0.0, 10.91, 8.15], [-6.01, 9.75, 7.47], [-6.01, 8.52, 9.6], [-0.0, 12.76, 9.71], [0.0, 11.32, 11.71], [-6.01, 9.89, 11.67], [-6.01, 8.5, 13.69], [0.0, 12.75, 13.69], [0.0, 11.33, 15.7], [-6.01, 9.92, 15.7], [-6.01, 8.5, 17.7], [0.0, 12.75, 17.7], [0.03, 11.32, 19.68], [-6.01, 9.92, 19.68], [-5.93, 8.56, 21.72], [0.04, 12.81, 21.68], [0.03, 10.9, 23.15], [-6.0, 9.81, 23.89], [4.0, 5.24, 8.15], [-2.01, 4.08, 7.47], [-2.0, 2.85, 9.6], [4.01, 7.09, 9.71], [4.01, 5.65, 11.71], [-2.0, 4.22, 11.67], [6.01, 8.5, 13.69], [4.01, 7.08, 13.69], [4.01, 5.67, 15.7], [-2.0, 4.25, 15.7], [-2.0, 2.83, 17.7], [4.01, 7.08, 17.7], [4.0, 5.73, 19.82], [-2.02, 4.22, 19.74], [5.91, 8.5, 21.82], [3.98, 6.97, 22.02], [3.9, 5.32, 24.15], [-2.01, 4.17, 23.88], [1.24, 12.36, 48.54], [-3.43, 6.21, 47.99], [-4.77, 8.1, 45.81], [2.58, 10.47, 45.73], [1.24, 12.36, 45.95], [-3.43, 6.22, 43.47], [-0.1, 5.75, 42.86], [-3.43, 6.22, 40.34], [1.24, 12.36, 39.74], [2.58, 10.47, 37.49], [-4.77, 8.11, 37.49], [-3.43, 6.22, 37.49], [1.24, 12.36, 35.24], [-3.44, 6.22, 34.64], [1.24, 12.36, 32.12], [-3.43, 6.22, 31.51], [-4.8, 8.09, 29.31], [2.46, 10.44, 29.02], [1.26, 12.34, 29.61], [-3.7, 6.26, 26.53], [-0.1, 5.72, 26.41], [3.91, 8.58, 48.54], [-0.76, 2.43, 47.99], [-2.1, 4.33, 45.81], [5.25, 6.69, 45.73], [3.91, 8.58, 45.95], [-0.76, 2.44, 43.47], [2.58, 1.97, 42.86], [-0.76, 2.44, 40.34], [3.92, 8.58, 39.74], [5.25, 6.69, 37.49], [-2.1, 4.33, 37.49], [-0.76, 2.44, 37.49], [3.91, 8.58, 35.24], [-0.76, 2.44, 34.64], [3.91, 8.58, 32.12], [-0.76, 2.44, 31.51], [-2.16, 4.37, 29.2], [5.32, 6.78, 29.25], [3.9, 8.63, 29.36], [-0.68, 2.38, 27.11], [2.35, 1.74, 26.14], [6.58, 4.8, 48.54], [-6.1, 9.99, 47.99], [0.57, 0.55, 45.81], [-0.1, 14.24, 45.73], [6.58, 4.8, 45.95], [-6.11, 9.99, 43.47], [-2.77, 9.52, 42.86], [-6.11, 10.0, 40.34], [6.59, 4.8, 39.74], [-0.09, 14.25, 37.49], [0.57, 0.55, 37.49], [-6.1, 10.0, 37.49], [6.58, 4.8, 35.24], [-6.11, 10.0, 34.64], [6.58, 4.8, 32.12], [-6.1, 10.0, 31.51], [0.62, 0.51, 29.4], [-0.12, 14.19, 29.33], [6.56, 4.8, 29.3], [-6.15, 10.0, 27.22], [-2.69, 9.54, 26.59], [-2.77, 9.53, 48.54], [0.57, 9.05, 47.99], [-0.76, 10.94, 45.81], [-1.43, 7.63, 45.73], [-2.77, 9.52, 45.95], [0.57, 9.05, 43.47], [3.91, 8.58, 42.86], [0.57, 9.05, 40.34], [-2.76, 9.52, 39.74], [-1.43, 7.63, 37.49], [-0.76, 10.94, 37.49], [0.57, 9.05, 37.49], [-2.77, 9.52, 35.24], [0.57, 9.05, 34.64], [-2.77, 9.52, 32.12], [0.58, 9.05, 31.51], [-0.75, 10.97, 29.26], [-1.3, 7.69, 29.4], [-2.77, 9.47, 29.19], [0.49, 8.96, 27.12], [3.91, 8.6, 26.11], [-0.1, 5.75, 48.54], [3.25, 5.27, 47.99], [1.91, 7.16, 45.81], [1.24, 3.85, 45.73], [-0.09, 5.74, 45.95], [3.24, 5.27, 43.47], [6.58, 4.8, 42.86], [3.25, 5.27, 40.34], [-0.09, 5.74, 39.74], [1.24, 3.86, 37.49], [1.91, 7.16, 37.49], [3.25, 5.27, 37.49], [-0.1, 5.74, 35.24], [3.24, 5.27, 34.64], [-0.09, 5.75, 32.12], [3.25, 5.27, 31.51], [1.96, 7.14, 29.18], [1.14, 3.77, 29.3], [-0.11, 5.72, 28.91], [3.49, 5.51, 26.67], [6.7, 4.84, 26.64], [2.58, 1.97, 48.54], [-2.1, 12.82, 47.99], [4.58, 3.38, 45.81], [-4.1, 11.41, 45.73], [2.58, 1.97, 45.95], [-2.1, 12.83, 43.47], [1.24, 12.36, 42.86], [-2.1, 12.83, 40.34], [2.58, 1.97, 39.74], [-4.1, 11.41, 37.49], [4.58, 3.38, 37.49], [-2.1, 12.83, 37.49], [2.58, 1.97, 35.24], [-2.1, 12.83, 34.64], [2.58, 1.97, 32.12], [-2.1, 12.83, 31.51], [4.56, 3.38, 29.25], [-4.09, 11.43, 29.26], [2.59, 1.99, 29.52], [-2.13, 12.82, 27.05], [1.17, 12.82, 25.97]], "largest_force_eV_per_A": 0.026}, "run_times": ["structure search with the learned potential PET-MAD and D3 (234 atoms): 356 s on 16 vCPUs (Intel Xeon).", "r²SCAN+rVV10 potentials and edges of a bulk crystal in our DFT code, 2 runs (2 to 7 atoms): 4 to 9 s each on 16 vCPUs (AMD EPYC, Intel Xeon).", "HSE06 band edges of a bulk crystal in our DFT code, 2 runs (2 to 7 atoms): 6 to 8 s each on 16 vCPUs (AMD EPYC).", "r²SCAN+rVV10 relaxation of a slab in our DFT code, 3 runs (108 to 234 atoms): 89 to 1,470 s each on 16 vCPUs (AMD EPYC, Intel Xeon).", "r²SCAN+rVV10 single point of a slab in our DFT code, 3 runs (108 to 234 atoms): 42 to 734 s each on 16 vCPUs (AMD EPYC, Intel Xeon)."]}